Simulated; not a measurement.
{"material": "P-3m1 SrZn₂P₂(0001) on P4₂/nmc HfO₂(101)", "family": "junctions of semiconductors and insulators", "design": {"substrate": "HfO2 P4_2/nmc", "film": "SrZn2P2", "fit": 1}, "method": "One abrupt interface between two stoichiometric slabs in vacuum, at 0 K, with the film strained to the substrate. Indices are on the axes of each space group's standard setting. Each crystal was relaxed beforehand in r²SCAN+rVV10 in VASP. The learned potential PET-MAD ranked its faces and endings, and with D3 chose the arrangement, and but for magnetic metals and some other magnets set the film's thinning and inner displacements and each slab's far face, which DFT holds as they are. r²SCAN+rVV10 in our DFT code (PAW, 480 eV, dipole correction) relaxed up to 6 Å on each side of the interface, and the same atoms of each slab alone, for up to three pairs of endings. The values are those of the pair with the highest work of separation less the cost of its two cuts, which is the potential's less what the bare slabs gain in DFT. Band edges are those of the unstrained bulk crystals in HSE06, plus any spin–orbit shift from r²SCAN in VASP, lined up by the atoms' potentials in each slab's middle, and followed to the interface along any field there.", "check_against_measurements": {"summary": "The valence offsets were compared with published measurements on 103 pairs, whatever face was measured, and the conduction offsets on 40, many of them derived from measured gaps. They were 0.91 and 0.93 eV off (root mean square). Half of the valence offsets were within 0.38 eV, but 19 missed by over 1 eV, and the worst by 3.9 eV. Sorted afterwards, those with a face that is said to be made neutral by a partly filled plane, or with a warning of a field, did no better than predicting no change, and those with a gap of over 6 eV were about 1.2 eV off. The work and the dipole are unchecked. About a fifth of the library was added after this comparison: most of its magnets, ordered alloys and semimetals, every crystal of over 24 atoms, and those with Pr, Nd or a noble gas.", "properties": {"valence offset": {"bar": "missed, with a mean error in a change of 0.92 eV, against a bar of 0.35 and 1.76 for predicting no change", "least_change_taken_as_resolved": "0.95 eV"}, "conduction offset": {"bar": "missed, with a mean error in a change of 0.70 eV, against a bar of 0.35 and 1.42 for predicting no change", "least_change_taken_as_resolved": "0.95 eV"}}}, "warnings": ["Nothing tests how far the two crystals would react in time, or whether this interface could be grown. Other faces, endings or oxygen contents can give very different values."], "substrate": {"formula": "HfO2", "space_group": "P4_2/nmc", "lattice_lengths_A": [3.564, 3.564, 5.152], "face": "(101)", "cells_in_the_ending": 1, "outer_planes_before_relaxing": "O₂, Hf₂ at 0.9 Å, O₂ at 1.6 Å, O₂ at 3.1 Å", "on_the_relaxed_bare_face": "each element's outermost atom lies at a depth of 0.0 Å for O and 0.8 Å for Hf", "hse06_gap_eV": 6.3, "r2scan_rvv10_gap_without_spin_orbit_coupling_eV": 5.16, "spin_orbit_coupling_included": true, "bare_ionisation_energy_eV": 8.32, "bare_electron_affinity_eV": 2.02}, "film": {"formula": "SrZn2P2", "space_group": "P-3m1", "lattice_lengths_A": [4.068, 4.068, 7.079], "face": "(0001)", "cells_in_the_ending": 1, "outer_planes_before_relaxing": "Zn, P at 0.7 Å, Sr at 2.6 Å", "on_the_relaxed_bare_face": "each element's outermost atom lies at a depth of 0.0 Å for Zn, 0.3 Å for P and 2.4 Å for Sr", "note": "The lattice lengths are the unstrained crystal's, and the bare levels the strained film's.", "hse06_gap_eV": 1.45, "r2scan_rvv10_gap_without_spin_orbit_coupling_eV": 1.05, "spin_orbit_coupling_included": true, "bare_ionisation_energy_eV": 5.03, "bare_electron_affinity_eV": 3.59}, "fit": "3 cells of SrZn₂P₂(0001) on 2 of HfO₂(101), with [01-10] along [010], in 44.7 Å² and 144 atoms; the film is strained by +2.7% and +1.2% in the plane and −1.0% along its normal", "values": {"valence_offset_eV": 3.55, "conduction_offset_eV": -1.31, "work_of_separation_J_per_m2": 0.83, "shortest_distance_across_A": 2.0, "interface_dipole_eV": 0.26, "alignment": "straddling (type I), with the lower conduction edge in SrZn₂P₂ and the higher valence edge in SrZn₂P₂"}, "standard_errors": {}, "definitions": {"valence_offset_eV": "The film's valence edge less the substrate's.", "conduction_offset_eV": "The film's conduction edge less the substrate's.", "work_of_separation_J_per_m2": "The energy to part the interface into two relaxed slabs, with the film still strained.", "shortest_distance_across_A": "The shortest distance between an atom of the substrate and one of the film.", "interface_dipole_eV": "How far joining raises the film's levels against the substrate's, from where a common vacuum level puts them."}, "search": ["the learned potential PET-MAD, with D3's dispersion, relaxed 32 placings, and has a work of separation of 0.86 J/m² for this one", "HfO₂ ends, before relaxing and in one cell of its face, in O₂, Hf₂ at 0.9 Å, O₂ at 1.6 Å, O₂ at 3.1 Å", "SrZn₂P₂ ends, before relaxing and in one cell of its face, in Zn, P at 0.7 Å, Sr at 2.6 Å"], "other_endings": [], "bonding": "shortest distance across 2.00 Å (Zn–O, the film's atom first); contacts within 1.17 times their covalent radii and 0.7 Å of both atoms' shortest: Zn–O 4.5 per nm² at 2.00–2.17 Å, P–Hf 2.2 per nm² at 2.91 Å", "structure": {"cell_A": [[-7.128, 0.0, 0.0], [-3.564, -6.265, 0.0], [0.0, 0.0, 60.48]], "symbols": "O O Hf Hf O O O O Hf Hf O O O O Hf Hf O O O O Hf Hf O O O O Hf Hf O O O O Hf Hf O O O O Hf Hf O O O O Hf Hf O O O O Hf Hf O O O O Hf Hf O O O O Hf Hf O O O O Hf Hf O O O O Hf Hf O O O O Hf Hf O O Zn P Sr P Zn Zn P Sr P Zn Zn P Sr P Zn Zn P Sr P Zn Zn P Sr P Zn Zn P Sr P Zn Zn P Sr P Zn Zn P Sr P Zn Zn P Sr P Zn Zn P Sr P Zn Zn P Sr P Zn Zn P Sr P Zn", "substrate_atoms": 84, "positions_from_the_learned_potential_A": [[-5.36, -0.58, 6.59], [-7.13, -4.03, 6.8], [-7.12, -1.74, 7.52], [-5.35, -4.96, 7.43], [-5.34, -2.62, 8.11], [-7.13, -6.15, 8.35], [-5.35, -4.76, 9.49], [-7.13, -2.0, 9.76], [-7.13, -5.99, 10.4], [-5.35, -2.88, 10.35], [-5.35, -0.59, 10.98], [-7.13, -4.12, 11.25], [-5.35, -2.7, 12.44], [-7.13, -6.24, 12.72], [-7.13, -3.96, 13.31], [-5.35, -0.83, 13.31], [-5.35, -4.82, 13.9], [-7.13, -2.1, 14.19], [-5.35, -0.67, 15.37], [-7.13, -4.22, 15.65], [-7.13, -1.94, 16.24], [-5.35, -5.07, 16.24], [-5.35, -2.79, 16.83], [-7.13, -0.07, 17.12], [-5.35, -4.91, 18.3], [-7.13, -2.19, 18.58], [-7.13, -6.17, 19.17], [-5.35, -3.04, 19.17], [-5.35, -0.76, 19.76], [-7.13, -4.31, 20.05], [-5.29, -2.88, 21.26], [-7.22, -0.16, 21.55], [-7.21, -4.12, 22.07], [-5.39, -0.95, 22.14], [-5.44, -4.97, 22.83], [-7.04, -2.25, 23.03], [-5.01, -0.66, 24.15], [-7.42, -4.39, 24.47], [-7.33, -2.3, 25.04], [-5.52, -5.16, 24.89], [-5.35, -3.09, 25.32], [-6.67, -0.77, 26.16], [-1.8, -0.58, 6.59], [-3.56, -4.03, 6.8], [-3.55, -1.74, 7.52], [-8.92, -4.96, 7.43], [-1.78, -2.62, 8.11], [-3.57, -6.15, 8.35], [-8.91, -4.76, 9.49], [-3.56, -2.0, 9.76], [-3.56, -5.99, 10.4], [-1.78, -2.88, 10.35], [-1.78, -0.59, 10.98], [-3.56, -4.12, 11.25], [-1.78, -2.7, 12.44], [-3.56, -6.24, 12.72], [-3.56, -3.96, 13.31], [-1.78, -0.83, 13.31], [-8.91, -4.82, 13.9], [-3.56, -2.1, 14.19], [-1.78, -0.67, 15.37], [-3.56, -4.22, 15.65], [-3.56, -1.94, 16.24], [-8.91, -5.07, 16.24], [-1.78, -2.79, 16.83], [-3.56, -0.07, 17.12], [-8.91, -4.91, 18.3], [-3.56, -2.19, 18.58], [-3.56, -6.17, 19.17], [-1.78, -3.04, 19.17], [-1.78, -0.76, 19.76], [-3.56, -4.31, 20.05], [-1.73, -2.86, 21.24], [-3.53, -0.23, 21.54], [-3.61, -4.21, 22.09], [-1.81, -1.07, 22.13], [-8.94, -5.06, 22.37], [-3.43, -2.43, 23.11], [-1.72, -0.92, 24.26], [-3.51, -4.86, 24.55], [-3.61, -1.98, 25.05], [-9.0, -5.42, 25.53], [-2.0, -3.06, 25.91], [-3.32, -0.08, 26.06], [-5.21, -3.35, 53.89], [-6.39, -1.26, 53.56], [-7.58, -3.35, 51.52], [-5.2, -3.35, 49.6], [-6.38, -1.26, 48.95], [-5.2, -3.35, 47.11], [-6.39, -1.26, 46.46], [-7.57, -3.35, 44.53], [-5.2, -3.35, 42.6], [-6.38, -1.26, 41.94], [-5.2, -3.35, 40.11], [-6.39, -1.26, 39.45], [-7.57, -3.35, 37.52], [-5.2, -3.35, 35.59], [-6.38, -1.26, 34.94], [-5.2, -3.35, 33.1], [-6.39, -1.26, 32.46], [-7.53, -3.38, 30.5], [-5.17, -3.38, 28.47], [-6.44, -1.26, 28.07], [-1.65, -1.26, 53.89], [-6.39, -5.44, 53.56], [-4.02, -1.26, 51.52], [-1.63, -1.26, 49.6], [-6.38, -5.44, 48.95], [-1.64, -1.26, 47.11], [-6.39, -5.44, 46.46], [-4.01, -1.26, 44.53], [-1.63, -1.26, 42.6], [-6.38, -5.44, 41.94], [-1.64, -1.26, 40.11], [-6.39, -5.44, 39.45], [-4.01, -1.26, 37.52], [-1.63, -1.26, 35.59], [-6.38, -5.44, 34.94], [-1.64, -1.26, 33.1], [-6.39, -5.45, 32.46], [-4.05, -1.28, 30.5], [-1.62, -1.27, 28.84], [-6.4, -5.62, 28.04], [-8.77, -5.44, 53.89], [-2.83, -3.35, 53.56], [-4.02, -5.44, 51.52], [-8.76, -5.44, 49.6], [-2.82, -3.35, 48.95], [-8.77, -5.44, 47.11], [-2.82, -3.35, 46.46], [-4.01, -5.44, 44.53], [-8.76, -5.44, 42.6], [-2.82, -3.35, 41.94], [-8.77, -5.44, 40.11], [-2.82, -3.35, 39.45], [-4.01, -5.44, 37.52], [-8.76, -5.44, 35.59], [-2.82, -3.35, 34.94], [-8.77, -5.44, 33.1], [-2.82, -3.35, 32.46], [-4.0, -5.4, 30.5], [-8.78, -5.38, 28.45], [-2.74, -3.24, 28.06]], "relaxed_positions_A": [[-5.36, -0.58, 6.59], [-7.13, -4.03, 6.8], [-7.12, -1.74, 7.52], [-5.35, -4.96, 7.43], [-5.34, -2.62, 8.11], [-7.13, -6.15, 8.35], [-5.35, -4.76, 9.49], [-7.13, -2.0, 9.76], [-7.13, -5.99, 10.4], [-5.35, -2.88, 10.35], [-5.35, -0.59, 10.98], [-7.13, -4.12, 11.25], [-5.35, -2.7, 12.44], [-7.13, -6.24, 12.72], [-7.13, -3.96, 13.31], [-5.35, -0.83, 13.31], [-5.35, -4.82, 13.9], [-7.13, -2.1, 14.19], [-5.35, -0.67, 15.37], [-7.13, -4.22, 15.65], [-7.13, -1.94, 16.24], [-5.35, -5.07, 16.24], [-5.35, -2.79, 16.83], [-7.13, -0.07, 17.12], [-5.35, -4.91, 18.3], [-7.13, -2.19, 18.58], [-7.13, -6.17, 19.17], [-5.35, -3.04, 19.17], [-5.35, -0.76, 19.76], [-7.13, -4.31, 20.05], [-5.3, -2.88, 21.25], [-7.22, -0.17, 21.54], [-7.21, -4.11, 22.08], [-5.38, -0.94, 22.14], [-5.45, -4.99, 22.8], [-7.05, -2.24, 23.02], [-5.0, -0.64, 24.13], [-7.41, -4.39, 24.43], [-7.34, -2.29, 25.03], [-5.52, -5.15, 24.88], [-5.36, -3.08, 25.25], [-6.67, -0.74, 26.12], [-1.8, -0.58, 6.59], [-3.56, -4.03, 6.8], [-3.55, -1.74, 7.52], [-8.92, -4.96, 7.43], [-1.78, -2.62, 8.11], [-3.57, -6.15, 8.35], [-8.91, -4.76, 9.49], [-3.56, -2.0, 9.76], [-3.56, -5.99, 10.4], [-1.78, -2.88, 10.35], [-1.78, -0.59, 10.98], [-3.56, -4.12, 11.25], [-1.78, -2.7, 12.44], [-3.56, -6.24, 12.72], [-3.56, -3.96, 13.31], [-1.78, -0.83, 13.31], [-8.91, -4.82, 13.9], [-3.56, -2.1, 14.19], [-1.78, -0.67, 15.37], [-3.56, -4.22, 15.65], [-3.56, -1.94, 16.24], [-8.91, -5.07, 16.24], [-1.78, -2.79, 16.83], [-3.56, -0.07, 17.12], [-8.91, -4.91, 18.3], [-3.56, -2.19, 18.58], [-3.56, -6.17, 19.17], [-1.78, -3.04, 19.17], [-1.78, -0.76, 19.76], [-3.56, -4.31, 20.05], [-1.72, -2.84, 21.22], [-3.53, -0.25, 21.51], [-3.62, -4.22, 22.12], [-1.81, -1.06, 22.14], [-8.94, -5.06, 22.34], [-3.42, -2.43, 23.1], [-1.72, -0.92, 24.26], [-3.51, -4.87, 24.48], [-3.62, -1.96, 25.05], [-9.0, -5.39, 25.51], [-2.0, -3.08, 25.86], [-3.35, -0.07, 26.04], [-5.23, -3.35, 53.89], [-6.42, -1.26, 53.56], [-7.61, -3.35, 51.52], [-5.22, -3.35, 49.6], [-6.4, -1.26, 48.95], [-5.23, -3.35, 47.11], [-6.41, -1.26, 46.46], [-7.6, -3.35, 44.53], [-5.22, -3.35, 42.6], [-6.4, -1.26, 41.94], [-5.23, -3.35, 40.1], [-6.41, -1.26, 39.45], [-7.6, -3.35, 37.52], [-5.22, -3.35, 35.59], [-6.4, -1.26, 34.93], [-5.23, -3.35, 33.09], [-6.41, -1.26, 32.44], [-7.56, -3.35, 30.51], [-5.2, -3.39, 28.38], [-6.45, -1.25, 28.04], [-1.67, -1.26, 53.89], [-6.42, -5.43, 53.56], [-4.04, -1.26, 51.52], [-1.66, -1.26, 49.6], [-6.4, -5.43, 48.95], [-1.66, -1.26, 47.11], [-6.41, -5.43, 46.46], [-4.03, -1.26, 44.53], [-1.65, -1.26, 42.6], [-6.4, -5.43, 41.94], [-1.66, -1.26, 40.1], [-6.41, -5.43, 39.45], [-4.03, -1.26, 37.52], [-1.65, -1.26, 35.59], [-6.4, -5.43, 34.93], [-1.66, -1.26, 33.09], [-6.41, -5.44, 32.44], [-4.06, -1.27, 30.52], [-1.65, -1.26, 28.76], [-6.42, -5.59, 28.02], [-8.8, -5.43, 53.89], [-2.85, -3.35, 53.56], [-4.04, -5.43, 51.52], [-8.78, -5.43, 49.6], [-2.84, -3.35, 48.95], [-8.79, -5.44, 47.11], [-2.85, -3.34, 46.46], [-4.03, -5.43, 44.53], [-8.78, -5.43, 42.6], [-2.84, -3.35, 41.94], [-8.79, -5.44, 40.1], [-2.85, -3.34, 39.45], [-4.03, -5.43, 37.52], [-8.78, -5.43, 35.59], [-2.84, -3.35, 34.93], [-8.79, -5.44, 33.09], [-2.84, -3.34, 32.44], [-4.03, -5.41, 30.52], [-8.8, -5.37, 28.42], [-2.78, -3.24, 28.06]], "largest_force_eV_per_A": 0.041}, "run_times": ["structure search with the learned potential PET-MAD and D3 (144 atoms): 250 s on 16 vCPUs (AMD EPYC).", "r²SCAN+rVV10 potentials and edges of a bulk crystal in our DFT code, 2 runs (5 to 6 atoms): 4 to 5 s each on 16 vCPUs (AMD EPYC).", "HSE06 band edges of a bulk crystal in our DFT code, 2 runs (5 to 6 atoms): 7 to 10 s each on 16 vCPUs (AMD EPYC, Intel Xeon).", "r²SCAN+rVV10 relaxation of a slab in our DFT code, 3 runs (60 to 144 atoms): 38 to 1,204 s each on 16 vCPUs (AMD EPYC, Intel Xeon).", "r²SCAN+rVV10 single point of a slab in our DFT code, 3 runs (60 to 144 atoms): 25 to 489 s each on 16 vCPUs (AMD EPYC, Intel Xeon)."]}